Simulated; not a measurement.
{"material": "Fm-3m CoSi₂(110) on Ima2 Ca₂Ga₂O₅(010)", "family": "metals on semiconductors and insulators", "design": {"substrate": "Ca2Ga2O5", "film": "CoSi2", "fit": 1}, "method": "One abrupt interface between two stoichiometric slabs in vacuum, at 0 K, with the film strained to the substrate. Indices are on the axes of each space group's standard setting. Each crystal was relaxed beforehand in r²SCAN+rVV10 in VASP. The learned potential PET-MAD ranked its faces and endings, and with D3 chose the arrangement, and but for magnetic metals and some other magnets set the film's thinning and inner displacements and each slab's far face, which DFT holds as they are. r²SCAN+rVV10 in our DFT code (PAW, 480 eV, dipole correction) relaxed up to 6 Å on each side of the interface, and the same atoms of each slab alone, for up to three pairs of endings. The values are those of the pair with the highest work of separation less the cost of its two cuts, which is the potential's less what the bare slabs gain in DFT. Band edges are those of the unstrained bulk crystals in HSE06, plus any spin–orbit shift from r²SCAN in VASP, lined up by the atoms' potentials in each slab's middle, and followed to the interface along any field there.", "check_against_measurements": {"summary": "The barriers were compared with published measurements on 249 pairs, whatever face was measured and with a pair's two barriers related by its measured gap, and were 0.45 eV off for electrons and 0.53 for holes (root mean square), with the largest misses on wide gaps. Their differences between two substrates under one metal beat predicting none, though for electrons only narrowly without the gaps of over 5 eV, but those between two metals on one substrate didn't: they were 0.44 eV off against 0.38, though 70% of those measured at 0.2 eV or more had the right sign. The works were compared with those of 62 pairs, mostly from liquid drops on ceramics or glass and then raised by 28% (the median by which the solid metals' calculated surface energies exceed their liquids' measured surface tensions), and were 0.76 J/m² too high on average, most of all on nitrides, SiC and diamond, and their differences were worse than predicting none (1.04 against 0.54 J/m²). The dipole is unchecked. Where two metals' barriers were calculated to differ by 0.65 eV or more, the measured difference was typically a third of that, so a ranking of metals is the calculation's, and may not hold in real contacts. The 25 electron barriers that were calculated at 0.6 eV or less, with 1.5 eV or more for holes, were 0.5 eV too low on average. About a fifth of the library was added after this comparison: most of its magnets, ordered alloys and semimetals, every crystal of over 24 atoms, and those with Pr, Nd or a noble gas. Eleven electron barriers with those metals, seven of them Cr's, were then 0.77 eV off, or 0.43 without Cr on BN, which was 2.2 eV too low. Three more were stopped unfinished.", "properties": {"electron barrier": {"bar": "missed, with an error in a change of substrate of 0.63 eV, against a bar of 0.40 and 1.31 for predicting no change", "least_change_taken_as_resolved": "0.65 eV"}, "hole barrier": {"bar": "missed, with an error in a change of substrate of 0.80 eV, against a bar of 0.40 and 1.71 for predicting no change", "least_change_taken_as_resolved": "0.8 eV"}}, "failed": {"a barrier's change between two metals on one substrate": "an error of 0.44 eV, against a bar of 0.40 and 0.38 for predicting no change", "work of separation": "an error in a change of 1.04 J/m², against a bar of 0.45 and 0.54 for predicting no change"}}, "known_limit": "Against measurements of liquid metals on crystals with a gap, this method's works of separation did worse than predicting no change. They are those of ideal, clean faces, and can be many times the measured ones, above all on diamond, SiC and nitrides. Our DFT code often warns that a k-mesh, which is shifted off Γ, lacks the crystal's symmetry. For 107 bulk crystals with that warning, the HSE06 gaps were within 0.1 eV of VASP's. Its effect on the slabs is untested.", "warnings": ["Nothing tests how far the two crystals would react in time, or whether this interface could be grown. Other faces, endings or oxygen contents can give very different values."], "caution": "Some of these results are doubtful; see the notes after them.", "substrate": {"formula": "Ca2Ga2O5", "space_group": "Ima2", "lattice_lengths_A": [14.574, 5.57, 5.346], "face": "(010)", "cells_in_the_ending": 1, "outer_planes_before_relaxing": "O₂, GaO₃ at 1.0 Å, Ca₄Ga₂ at 1.4 Å, GaO₃ at 1.9 Å (the cut goes through a plane of O₄, and leaves it partly filled, with O₂)", "on_the_relaxed_bare_face": "each element's outermost atom lies at a depth of 0.0 Å for O, 0.8 Å for Ga and 0.9 Å for Ca", "hse06_gap_eV": 4.0, "r2scan_rvv10_gap_without_spin_orbit_coupling_eV": 2.94, "spin_orbit_coupling_included": true, "bare_ionisation_energy_eV": 7.26, "bare_electron_affinity_eV": 3.25}, "film": {"formula": "CoSi2", "space_group": "Fm-3m", "lattice_lengths_A": [5.308, 5.308, 5.308], "face": "(110)", "cells_in_the_ending": 1, "outer_planes_before_relaxing": "CoSi₂, CoSi₂ at 1.9 Å", "on_the_relaxed_bare_face": "each element's outermost atom lies at a depth of 0.0 Å for Co and 0.1 Å for Si", "note": "The lattice lengths are the unstrained crystal's, and the bare levels the strained film's.", "bare_work_function_eV": 5.1}, "fit": "4 cells of CoSi₂(110) on 1 of Ca₂Ga₂O₅(010), with [001] along [001], in 77.9 Å² and 210 atoms; the film is strained by +0.7% and −2.9% in the plane and +0.8% along its normal", "values": {"electron_barrier_eV": 0.9, "hole_barrier_eV": 3.11, "work_of_separation_J_per_m2": 1.91, "shortest_distance_across_A": 1.73, "interface_dipole_eV": 0.94}, "standard_errors": {}, "definitions": {"electron_barrier_eV": "The substrate's conduction edge less the Fermi level.", "hole_barrier_eV": "The Fermi level less the substrate's valence edge.", "work_of_separation_J_per_m2": "The energy to part the interface into two relaxed slabs, with the film still strained.", "shortest_distance_across_A": "The shortest distance between an atom of the substrate and one of the film.", "interface_dipole_eV": "How far joining raises the film's levels against the substrate's, from where a common vacuum level puts them."}, "search": ["the learned potential PET-MAD, with D3's dispersion, relaxed 30 placings of 3 pairs of endings, and has a work of separation of 2.02 J/m² for this one", "Ca₂Ga₂O₅ ends, before relaxing and in one cell of its face, in O₂, GaO₃ at 1.0 Å, Ca₄Ga₂ at 1.4 Å, GaO₃ at 1.9 Å (the cut goes through a plane of O₄, and leaves it partly filled, with O₂)", "CoSi₂ ends, before relaxing and in one cell of its face, in CoSi₂, CoSi₂ at 1.9 Å"], "other_endings": ["in the same DFT with Ca₂Ga₂O₅ ending in another arrangement of the same planes, which ranks 0.07 J/m² behind: electron barrier 0.71 eV, hole barrier 3.29 eV, dipole +1.11 eV and work of separation 1.80 J/m², with a bare ionisation energy of 7.27 eV for Ca₂Ga₂O₅ and Si–O nearest across (its joined cell's furthest atom, of O, moved 0.42 Å)", "in the same DFT with Ca₂Ga₂O₅ ending in O₂, GaO₃ at 0.9 Å, Ca₄Ga₂ at 1.4 Å, GaO₃ at 1.8 Å (the cut goes through a plane of O₄, and leaves it partly filled, with O₂), which ranks 0.09 J/m² behind: electron barrier 0.57 eV, hole barrier 3.44 eV, dipole +1.26 eV and work of separation 1.78 J/m², with a bare ionisation energy of 7.27 eV for Ca₂Ga₂O₅ and Si–O nearest across (its joined cell's furthest atom, of Si, moved 0.54 Å)"], "bonding": "shortest distance across 1.73 Å (Si–O, the film's atom first); contacts within 1.17 times their covalent radii and 0.7 Å of both atoms' shortest: Si–O 6.4 per nm² at 1.73–1.76 Å, Co–O 2.6 per nm² at 2.16–2.24 Å, Co–Ga 3.9 per nm² at 2.33–2.57 Å, Si–Ga 1.3 per nm² at 2.69 Å, Si–Ca 3.9 per nm² at 3.16–3.32 Å", "structure": {"cell_A": [[5.346, 0.0, 0.0], [0.0, 14.574, 0.0], [0.0, 0.0, 44.8]], "symbols": "O O O O O Ga Ca Ca Ga Ga Ca Ca Ga O O O O O O O O O O Ga Ca Ca Ga Ga Ca Ca Ga O O O O O O O O O O Ga Ca Ca Ga Ga Ca Ca Ga O O O O O O O O O O Ga Ca Ca Ga Ga Ca Ca Ga O O O O O O O O O O Ga Ca Ca Ga Ga Ca Ca Ga O O O O O O O O O O Ga Ca Ca Ga Ga Ca Ca Ga O O O O O O O O O O Ga Ca Ca Ga Ga Ca Ca Ga O O O O O Co Si Si Co Si Si Co Si Si Co Si Si Co Si Si Co Si Si Co Si Si Co Si Si Co Si Si Co Si Si Co Si Si Co Si Si Co Si Si Co Si Si Co Si Si Co Si Si Co Si Si Co Si Si Co Si Si Co Si Si Co Si Si Co Si Si Co Si Si Co Si Si Co Si Si Co Si Si Co Si Si Co Si Si", "substrate_atoms": 126, "positions_from_the_learned_potential_A": [[4.29, 14.5, 6.57], [4.29, 7.37, 6.57], [0.68, 10.93, 6.97], [2.55, 2.04, 7.24], [2.55, 5.25, 7.24], [2.34, 10.93, 7.56], [0.13, 1.56, 7.45], [0.13, 5.73, 7.45], [2.95, 0.21, 7.75], [2.95, 7.08, 7.75], [5.26, 12.88, 7.75], [5.26, 8.99, 7.76], [2.39, 3.65, 8.06], [3.02, 12.47, 8.11], [3.02, 9.39, 8.11], [0.48, 3.65, 8.34], [1.37, 7.2, 8.83], [1.37, 0.09, 8.82], [4.04, 0.4, 9.27], [4.04, 6.89, 9.27], [3.25, 3.64, 9.75], [0.22, 9.33, 10.08], [0.21, 12.54, 10.08], [5.13, 3.64, 10.06], [2.69, 8.83, 10.3], [2.7, 13.03, 10.3], [0.08, 7.3, 10.46], [0.08, 14.57, 10.46], [2.65, 5.68, 10.66], [2.65, 1.61, 10.66], [5.16, 10.93, 10.86], [0.3, 5.21, 10.87], [0.3, 2.08, 10.86], [3.29, 10.93, 11.15], [4.08, 14.36, 11.83], [4.08, 7.5, 11.83], [1.4, 7.5, 11.88], [1.4, 14.36, 11.88], [0.63, 10.93, 12.56], [2.92, 2.05, 12.86], [2.92, 5.24, 12.86], [2.5, 10.93, 12.86], [0.02, 1.56, 13.1], [0.02, 5.73, 13.1], [2.75, 0.0, 13.25], [2.75, 7.29, 13.25], [0.02, 13.01, 13.4], [0.02, 8.85, 13.4], [2.5, 3.64, 13.64], [2.92, 12.52, 13.64], [2.92, 9.34, 13.64], [0.63, 3.64, 13.94], [1.4, 7.07, 14.62], [1.4, 0.21, 14.62], [4.08, 0.21, 14.67], [4.08, 7.07, 14.67], [3.3, 3.64, 15.35], [0.25, 9.34, 15.64], [0.25, 12.52, 15.64], [5.18, 3.64, 15.65], [2.69, 8.85, 15.89], [2.69, 13.01, 15.89], [0.08, 7.29, 16.03], [0.08, 0.0, 16.03], [2.69, 5.73, 16.18], [2.69, 1.56, 16.18], [5.18, 10.93, 16.42], [0.25, 5.24, 16.43], [0.25, 2.05, 16.43], [3.3, 10.93, 16.72], [4.08, 14.36, 17.4], [4.08, 7.5, 17.4], [1.4, 7.5, 17.45], [1.4, 14.36, 17.45], [0.63, 10.93, 18.13], [2.92, 2.05, 18.43], [2.92, 5.24, 18.43], [2.5, 10.93, 18.43], [0.02, 1.56, 18.67], [0.02, 5.73, 18.67], [2.75, 0.0, 18.82], [2.75, 7.29, 18.82], [0.02, 13.01, 18.97], [0.02, 8.85, 18.97], [2.5, 3.64, 19.21], [2.92, 12.52, 19.21], [2.92, 9.34, 19.21], [0.63, 3.64, 19.51], [1.41, 7.1, 20.19], [1.44, 0.19, 20.24], [4.09, 0.24, 20.29], [4.06, 7.07, 20.28], [3.33, 3.63, 20.88], [0.1, 9.3, 21.17], [0.22, 12.58, 21.38], [5.18, 3.6, 21.19], [2.75, 8.88, 21.42], [2.69, 13.09, 21.44], [0.09, 7.24, 21.62], [0.1, 0.14, 21.62], [2.68, 5.69, 21.69], [2.74, 1.71, 21.95], [5.18, 10.88, 21.94], [0.28, 5.23, 21.87], [0.39, 2.07, 22.03], [3.33, 11.01, 22.35], [4.0, 14.52, 23.06], [4.16, 7.22, 23.1], [1.44, 7.74, 22.94], [1.35, 14.43, 23.19], [0.69, 10.76, 23.63], [3.73, 3.11, 23.65], [2.27, 5.46, 23.95], [2.51, 10.87, 24.05], [5.22, 1.56, 24.36], [5.32, 5.11, 24.06], [2.66, 14.5, 24.57], [2.68, 7.28, 24.28], [5.21, 12.8, 24.07], [0.03, 8.72, 24.52], [2.79, 3.98, 24.93], [2.91, 12.53, 24.79], [3.13, 9.26, 24.62], [1.0, 3.29, 25.29], [0.09, 13.98, 25.92], [0.16, 6.6, 25.81], [2.79, 4.8, 38.23], [4.16, 6.62, 38.16], [1.42, 6.62, 38.16], [0.12, 6.62, 36.29], [1.5, 4.8, 36.35], [4.08, 4.8, 36.35], [2.79, 4.79, 34.46], [4.16, 6.62, 34.42], [1.43, 6.62, 34.42], [0.12, 6.62, 32.56], [1.49, 4.8, 32.56], [4.1, 4.8, 32.56], [2.79, 4.79, 30.68], [4.16, 6.63, 30.69], [1.44, 6.63, 30.69], [0.14, 6.72, 28.81], [1.44, 4.82, 28.8], [4.19, 4.83, 28.87], [2.88, 4.82, 27.1], [4.14, 6.64, 26.91], [1.5, 6.63, 26.94], [2.79, 8.44, 38.23], [4.16, 10.26, 38.16], [1.42, 10.26, 38.16], [0.12, 10.26, 36.29], [1.5, 8.44, 36.35], [4.08, 8.44, 36.35], [2.79, 8.44, 34.46], [4.16, 10.26, 34.42], [1.43, 10.26, 34.42], [0.12, 10.26, 32.56], [1.49, 8.44, 32.56], [4.1, 8.44, 32.56], [2.8, 8.44, 30.6], [4.17, 10.25, 30.7], [1.44, 10.25, 30.7], [0.13, 10.24, 28.85], [1.56, 8.48, 28.66], [4.06, 8.47, 28.68], [2.81, 8.49, 26.52], [4.23, 10.32, 26.97], [1.34, 10.3, 26.93], [2.79, 12.08, 38.23], [4.16, 13.91, 38.16], [1.42, 13.91, 38.16], [0.12, 13.9, 36.29], [1.5, 12.08, 36.35], [4.08, 12.08, 36.35], [2.79, 12.08, 34.46], [4.16, 13.9, 34.42], [1.43, 13.9, 34.42], [0.12, 13.91, 32.56], [1.49, 12.08, 32.56], [4.1, 12.08, 32.56], [2.8, 12.06, 30.67], [4.13, 13.9, 30.72], [1.46, 13.9, 30.72], [0.12, 13.86, 28.9], [1.52, 12.05, 28.77], [4.08, 12.05, 28.78], [2.79, 12.09, 26.82], [4.15, 13.89, 27.08], [1.41, 13.89, 27.05], [2.79, 1.15, 38.23], [4.16, 2.98, 38.16], [1.42, 2.97, 38.16], [0.12, 2.97, 36.29], [1.5, 1.15, 36.35], [4.08, 1.15, 36.35], [2.79, 1.15, 34.46], [4.16, 2.97, 34.42], [1.43, 2.97, 34.42], [0.12, 2.97, 32.56], [1.49, 1.15, 32.56], [4.1, 1.15, 32.56], [2.79, 1.17, 30.66], [4.17, 2.98, 30.68], [1.42, 2.98, 30.66], [0.11, 2.93, 28.74], [1.5, 1.12, 28.76], [4.08, 1.11, 28.8], [2.79, 1.03, 26.79], [3.94, 2.91, 27.1], [1.44, 2.97, 26.93]], "relaxed_positions_A": [[4.29, 14.5, 6.57], [4.29, 7.37, 6.57], [0.68, 10.93, 6.97], [2.55, 2.04, 7.24], [2.55, 5.25, 7.24], [2.34, 10.93, 7.56], [0.13, 1.56, 7.45], [0.13, 5.73, 7.45], [2.95, 0.21, 7.75], [2.95, 7.08, 7.75], [5.26, 12.88, 7.75], [5.26, 8.99, 7.76], [2.39, 3.65, 8.06], [3.02, 12.47, 8.11], [3.02, 9.39, 8.11], [0.48, 3.65, 8.34], [1.37, 7.2, 8.83], [1.37, 0.09, 8.82], [4.04, 0.4, 9.27], [4.04, 6.89, 9.27], [3.25, 3.64, 9.75], [0.22, 9.33, 10.08], [0.21, 12.54, 10.08], [5.13, 3.64, 10.06], [2.69, 8.83, 10.3], [2.7, 13.03, 10.3], [0.08, 7.3, 10.46], [0.08, 14.57, 10.46], [2.65, 5.68, 10.66], [2.65, 1.61, 10.66], [5.16, 10.93, 10.86], [0.3, 5.21, 10.87], [0.3, 2.08, 10.86], [3.29, 10.93, 11.15], [4.08, 14.36, 11.83], [4.08, 7.5, 11.83], [1.4, 7.5, 11.88], [1.4, 14.36, 11.88], [0.63, 10.93, 12.56], [2.92, 2.05, 12.86], [2.92, 5.24, 12.86], [2.5, 10.93, 12.86], [0.02, 1.56, 13.1], [0.02, 5.73, 13.1], [2.75, 0.0, 13.25], [2.75, 7.29, 13.25], [0.02, 13.01, 13.4], [0.02, 8.85, 13.4], [2.5, 3.64, 13.64], [2.92, 12.52, 13.64], [2.92, 9.34, 13.64], [0.63, 3.64, 13.94], [1.4, 7.07, 14.62], [1.4, 0.21, 14.62], [4.08, 0.21, 14.67], [4.08, 7.07, 14.67], [3.3, 3.64, 15.35], [0.25, 9.34, 15.64], [0.25, 12.52, 15.64], [5.18, 3.64, 15.65], [2.69, 8.85, 15.89], [2.69, 13.01, 15.89], [0.08, 7.29, 16.03], [0.08, 0.0, 16.03], [2.69, 5.73, 16.18], [2.69, 1.56, 16.18], [5.18, 10.93, 16.42], [0.25, 5.24, 16.43], [0.25, 2.05, 16.43], [3.3, 10.93, 16.72], [4.08, 14.36, 17.4], [4.08, 7.5, 17.4], [1.4, 7.5, 17.45], [1.4, 14.36, 17.45], [0.63, 10.93, 18.13], [2.92, 2.05, 18.43], [2.92, 5.24, 18.43], [2.5, 10.93, 18.43], [0.02, 1.56, 18.67], [0.02, 5.73, 18.67], [2.75, 0.0, 18.82], [2.75, 7.29, 18.82], [0.02, 13.01, 18.97], [0.02, 8.85, 18.97], [2.5, 3.64, 19.21], [2.92, 12.52, 19.21], [2.92, 9.34, 19.21], [0.63, 3.64, 19.51], [1.41, 7.11, 20.17], [1.42, 0.19, 20.2], [4.08, 0.24, 20.26], [4.07, 7.06, 20.25], [3.34, 3.64, 20.86], [0.03, 9.29, 21.15], [0.23, 12.57, 21.33], [5.18, 3.61, 21.2], [2.8, 8.87, 21.44], [2.68, 13.11, 21.45], [0.1, 7.24, 21.61], [0.09, 0.14, 21.61], [2.68, 5.7, 21.72], [2.74, 1.72, 21.94], [5.17, 10.89, 21.91], [0.31, 5.22, 21.87], [0.4, 2.07, 22.0], [3.32, 11.04, 22.3], [4.0, 14.54, 23.02], [4.15, 7.21, 23.06], [1.44, 7.74, 22.92], [1.34, 14.43, 23.15], [0.68, 10.77, 23.58], [3.75, 3.13, 23.6], [2.28, 5.48, 23.96], [2.49, 10.9, 24.01], [5.24, 1.56, 24.32], [5.35, 5.1, 24.08], [2.65, 14.51, 24.56], [2.68, 7.32, 24.29], [5.18, 12.79, 24.06], [0.02, 8.73, 24.49], [2.82, 3.99, 24.92], [2.89, 12.55, 24.74], [3.13, 9.28, 24.54], [1.0, 3.28, 25.29], [0.11, 13.96, 25.89], [0.18, 6.62, 25.79], [2.79, 4.78, 38.27], [4.16, 6.6, 38.2], [1.42, 6.6, 38.21], [0.12, 6.6, 36.33], [1.5, 4.78, 36.4], [4.09, 4.78, 36.4], [2.8, 4.77, 34.51], [4.16, 6.6, 34.46], [1.43, 6.6, 34.47], [0.12, 6.6, 32.6], [1.49, 4.78, 32.6], [4.1, 4.78, 32.6], [2.79, 4.77, 30.73], [4.17, 6.61, 30.71], [1.43, 6.6, 30.71], [0.14, 6.66, 28.81], [1.48, 4.79, 28.8], [4.17, 4.81, 28.92], [2.92, 4.8, 27.1], [4.17, 6.64, 26.9], [1.51, 6.61, 26.94], [2.79, 8.42, 38.27], [4.16, 10.24, 38.2], [1.42, 10.24, 38.21], [0.12, 10.24, 36.33], [1.5, 8.42, 36.4], [4.09, 8.42, 36.4], [2.8, 8.42, 34.51], [4.16, 10.24, 34.46], [1.43, 10.24, 34.47], [0.12, 10.24, 32.6], [1.49, 8.42, 32.6], [4.1, 8.42, 32.6], [2.79, 8.41, 30.63], [4.16, 10.23, 30.72], [1.44, 10.24, 30.73], [0.14, 10.23, 28.9], [1.55, 8.45, 28.67], [4.07, 8.45, 28.69], [2.82, 8.46, 26.59], [4.25, 10.3, 26.99], [1.35, 10.28, 26.94], [2.79, 12.06, 38.27], [4.16, 13.89, 38.2], [1.42, 13.89, 38.21], [0.12, 13.88, 36.33], [1.5, 12.06, 36.4], [4.09, 12.06, 36.4], [2.8, 12.06, 34.51], [4.16, 13.88, 34.46], [1.43, 13.88, 34.47], [0.12, 13.89, 32.6], [1.49, 12.06, 32.6], [4.1, 12.06, 32.6], [2.8, 12.05, 30.71], [4.15, 13.88, 30.74], [1.45, 13.88, 30.73], [0.13, 13.86, 28.9], [1.52, 12.03, 28.79], [4.09, 12.04, 28.8], [2.8, 12.08, 26.84], [4.18, 13.87, 27.08], [1.41, 13.87, 27.06], [2.79, 1.13, 38.27], [4.16, 2.96, 38.2], [1.42, 2.96, 38.21], [0.12, 2.95, 36.33], [1.5, 1.13, 36.4], [4.09, 1.13, 36.4], [2.8, 1.13, 34.51], [4.16, 2.95, 34.46], [1.43, 2.95, 34.47], [0.12, 2.96, 32.6], [1.49, 1.13, 32.6], [4.1, 1.13, 32.6], [2.78, 1.14, 30.69], [4.17, 2.95, 30.7], [1.41, 2.95, 30.68], [0.11, 2.93, 28.75], [1.5, 1.11, 28.76], [4.08, 1.09, 28.82], [2.81, 1.01, 26.81], [3.97, 2.88, 27.09], [1.46, 2.96, 26.93]], "largest_force_eV_per_A": 0.009}, "notes_on_the_results": {"warnings": ["Ca₂Ga₂O₅'s bare levels, and so the dipole, are those of its partly filled plane, and may be far from a real surface's. So may the line-up, where the crystals hardly bond.", "The joined cell has rearranged, moving an atom of O in Ca₂Ga₂O₅ by 1.6 Å, and another search could end elsewhere.", "The crystals have begun to react or mix, and the values include that. These atoms have lost at least half of their shortest bonds to their own crystal, and are bonded to the other: 2 O of Ca₂Ga₂O₅ (from Ga to Si).", "Alone, the slab of Ca₂Ga₂O₅ has rearranged, moving an atom of O by 2.5 Å. Its bare levels are that slab's, and the work is measured against it."]}, "run_times": ["structure search with the learned potential PET-MAD and D3 (210 atoms): 849 s on 16 vCPUs (AMD EPYC).", "r²SCAN+rVV10 potentials and edges of a bulk crystal in our DFT code (18 atoms): 12 s on 16 vCPUs (AMD EPYC).", "HSE06 band edges of a bulk crystal in our DFT code (18 atoms): 12 s on 60 vCPUs (AMD EPYC).", "r²SCAN+rVV10 relaxation of a slab in our DFT code, 7 runs (84 to 210 atoms): 110 to 2,199 s each on 16 vCPUs (AMD EPYC, Intel Xeon).", "r²SCAN+rVV10 single point of a slab in our DFT code, 7 runs (84 to 210 atoms): 77 to 405 s each on 16 vCPUs (AMD EPYC, Intel Xeon)."]}